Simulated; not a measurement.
{"property": "how strain changes a point defect's energies", "host": "bixbyite Sc2O3", "formula": "Sc2O3", "defect": "F on a site of O paired with F on a site of O", "symbol": "F_O–F_O", "method": "Plane-wave PAW DFT, in a supercell of 160 sites with one k-point away from Γ, Gaussian smearing of 0.01 eV and no symmetry, at 0 K and without vibrations, dispersion or spin–orbit coupling. Each charge starts from its own lowest site, structure and spin, which a search of many sites, rebonded shapes and random moves had found in r²SCAN and HSE06, without strain and with an older build. HSE06 relaxed the atoms to 0.005 eV/Å without strain, and to 0.01 at each strain of the series. DD-r²SCAN and r²SCAN each moved the atoms again, without strain. Each method has its own lattice and elastic constants, and its cutoff's middle is 510 eV in HSE06, 570 eV in DD-r²SCAN and 570 eV in r²SCAN. DD-r²SCAN is a dielectric-dependent global hybrid on r²SCAN, whose 23.5% of exact exchange is the inverse of r²SCAN's optical permittivity. Each relaxed cell was searched for lower electronic states, with an open shell's net spin held. A strained one starts from the unstrained structure and magnetic order, so another form may come lower under strain. Dipoles come from the stress less the perfect supercell's, averaged over the defect's own symmetry. Charged formation energies have Kumagai and Oba's correction, with r²SCAN's static permittivity and its slope in the strain. Their dipoles take the band edge's own slope, in place of the program's estimated offset.", "known_error": "Against measurements, and as a share of their mean size, HSE06 missed the volumes of 12 dopants in Si, Ge, GaAs and diamond by 20% on average, the pressure shifts of 16 levels in Si, Ge, GaAs and InP by 19%, and the traceless dipoles of 6 defects in Si and diamond by 26%, with every clear sign right. Most of those levels' shifts are largely the band's own. No other host was checked, and so no oxide or nitride.", "definitions": "Strain and stress are positive in tension. The conventional cell's a lies along x and its b in the plane of x and y, and tensors are listed as xx, yy, zz, yz, xz and xy. The elastic dipole is minus the formation energy's slope in the strain, with the atoms' chemical potentials fixed. The relaxation volume is that energy's slope in the pressure, where 1 Å³ is 6.24 meV/GPa. It's the crystal's change of volume at a fixed number of sites. An atom's listed neighbours are only its nearest, and may leave out bonds that are over about a tenth longer. A charged defect's values depend on where its electrons go, and have the Fermi level tied to the valence band's top unless they name the conduction band. Where a strain splits either edge, dipoles and slopes take its mean, while the series takes the highest valence state and the lowest conduction one. Under biaxial strain the crystal is a film on the named plane with a free face, and under uniaxial stress a bar along the named direction with free sides, both by linear elasticity. Slopes are for the printed orientation under each equivalent plane or direction. The series takes at each sign the one that lowers the energy most, as if the defect could turn. Each charge is oriented and turned by itself, so the difference of two charges' printed slopes needn't be a level's. The values hold only for the printed form and its copies under the host's symmetry. Any form on an unlike site or along an unlike bond wasn't strained, though it can lie close in energy and have slopes of the other sign.", "notes": ["At the charge +2: In the search this pair lay above its separated parts at every Fermi level, so it isn't bound, and would last only while they can't move.", "By the search it can also take the charge -2, at which it wasn't strained.", "All the methods share a supercell and k-point that needn't have the host's symmetry. Where an unpaired electron has nearly equal orbitals to choose from, that can pick one or turn the dipole."], "host_crystal": {"space_group": "Ia-3", "a_b_c_Å": {"HSE06": [9.825, 9.825, 9.825], "DD-r²SCAN": [9.799, 9.799, 9.799], "r²SCAN": [9.834, 9.834, 9.834]}, "volume_per_atom_Å3": {"HSE06": 11.85, "DD-r²SCAN": 11.76, "r²SCAN": 11.89}, "bulk_modulus_GPa": {"HSE06": 182, "DD-r²SCAN": 192, "r²SCAN": 182}, "elastic_constants_in_HSE06_GPa": {"C11": 292, "C12": 128, "C44": 95}, "band_gap_eV": {"HSE06": 5.71, "DD-r²SCAN": 6.73, "r²SCAN": 4.44}, "gap_under_pressure_meV_per_GPa": {"HSE06": 8.1, "DD-r²SCAN": 8.1, "r²SCAN": 8.3}, "dipole_to_add_per_unit_charge_for_the_conduction_band_in_HSE06_eV": [1.5, 1.5, 1.5, 0.0, 0.0, 0.0]}, "states": [{"charge": 2, "net_spin_μB": 0, "structure_in_HSE06": {"point_group_within_0.1_Å": "1", "in_words": "One F has 4 Sc at 2.16 to 2.31 Å, and lies on a site of O, which in the perfect crystal has 4 neighbours at a mean 2.12 Å. One F has 4 Sc at 2.19 to 2.32 Å, and lies on a site of O, which in the perfect crystal has 4 neighbours at a mean 2.12 Å.", "nearest_atoms_Å": ["F 1.11 -1.30 0.18", "F -1.11 1.30 -0.19", "Sc -0.50 -0.30 1.22", "Sc -0.01 2.26 -1.82", "Sc 2.46 -2.82 1.11", "Sc -2.64 2.24 1.15", "Sc 2.47 -0.59 -1.48", "Sc -0.12 -2.78 -1.09", "Sc -2.59 0.03 -1.44"]}, "Bader_charges_and_volumes_in_HSE06": "F -0.85 e and 12.6 Å³; F -0.85 e and 12.6 Å³; the perfect host's O -1.43 e and 14.1 Å³; the perfect host's Sc +2.14 e and 8.4 Å³", "elastic_dipole_eV": {"HSE06": [3.8, 3.2, 4.1, -0.9, -0.7, -0.7], "DD-r²SCAN": [3.4, 2.9, 3.7, -0.9, -0.6, -0.7], "r²SCAN": [3.6, 3.0, 3.9, -0.9, -0.6, -0.7]}, "relaxation_volume_Å3": {"HSE06": 3.3, "DD-r²SCAN": 2.8, "r²SCAN": 3.1}, "relaxation_volume_with_the_Fermi_level_at_the_conduction_band_Å3": {"HSE06": 5.9, "DD-r²SCAN": 5.4, "r²SCAN": 5.7}, "slopes_of_the_formation_energy": {"meV_per_%_of_biaxial_strain": {"(0 0 1)": {"HSE06": -34, "DD-r²SCAN": -30, "r²SCAN": -31}, "(0 1 0)": {"HSE06": -51, "DD-r²SCAN": -45, "r²SCAN": -47}, "(1 0 0)": {"HSE06": -40, "DD-r²SCAN": -35, "r²SCAN": -37}}, "meV_per_%_of_strain_under_uniaxial_stress": {"[1 1 0], [0 1 1]": {"HSE06": -4, "DD-r²SCAN": -3, "r²SCAN": -3}, "[1 -1 0]": {"HSE06": -22, "DD-r²SCAN": -20, "r²SCAN": -21}, "[1 0 -1]": {"HSE06": -28, "DD-r²SCAN": -24, "r²SCAN": -25}, "[1 0 1]": {"HSE06": -11, "DD-r²SCAN": -10, "r²SCAN": -11}, "[0 1 -1]": {"HSE06": -27, "DD-r²SCAN": -24, "r²SCAN": -26}}}}, {"charge": 0, "net_spin_μB": 0, "structure_in_HSE06": {"point_group_within_0.1_Å": "1", "in_words": "One F lies between the sites, with 3 Sc at 2.06 to 2.21 Å, 1 F at 2.36 Å and 1 O at 2.40 Å. One F has 3 Sc at 2.05 to 2.20 Å and 1 F at 2.36 Å, and lies 0.43 Å from a site of O, which in the perfect crystal has 4 neighbours at a mean 2.12 Å. A site of O, which in the perfect crystal has 4 neighbours at a mean 2.12 Å, is empty, with 1 Sc at 1.95 Å and 3 Sc at 2.10 to 2.18 Å from its middle.", "nearest_atoms_Å": ["F -0.56 -0.24 -0.25", "F 1.53 -1.34 -0.11", "Sc 0.40 0.63 1.36", "Sc 2.77 -1.98 1.39", "Sc -2.22 0.80 -1.15", "Sc -2.26 2.98 1.32", "Sc 0.07 -1.91 -1.56", "Sc 0.20 3.00 -0.81", "Sc 2.70 0.18 -1.19", "O -1.43 -0.67 -2.43"]}, "Bader_charges_and_volumes_in_HSE06": "F -0.85 e and 11.0 Å³; F -0.83 e and 11.5 Å³", "elastic_dipole_eV": {"HSE06": [5.0, 4.9, 8.2, 2.0, 1.5, -0.1], "DD-r²SCAN": [4.8, 4.7, 8.1, 2.0, 1.6, 0.0], "r²SCAN": [4.9, 4.5, 8.2, 1.9, 1.6, 0.0]}, "relaxation_volume_Å3": {"HSE06": 5.3, "DD-r²SCAN": 4.9, "r²SCAN": 5.1}, "slopes_of_the_formation_energy": {"meV_per_%_of_biaxial_strain": {"(0 0 1)": {"HSE06": -27, "DD-r²SCAN": -23, "r²SCAN": -20}, "(0 1 0)": {"HSE06": -90, "DD-r²SCAN": -87, "r²SCAN": -90}, "(1 0 0)": {"HSE06": -87, "DD-r²SCAN": -85, "r²SCAN": -83}}, "meV_per_%_of_strain_under_uniaxial_stress": {"[1 1 0], [0 1 -1]": {"HSE06": -8, "DD-r²SCAN": -8, "r²SCAN": -8}, "[1 -1 0]": {"HSE06": -12, "DD-r²SCAN": -9, "r²SCAN": -8}, "[1 0 -1]": {"HSE06": -16, "DD-r²SCAN": -14, "r²SCAN": -15}, "[1 0 1]": {"HSE06": -53, "DD-r²SCAN": -52, "r²SCAN": -54}, "[0 1 1]": {"HSE06": -58, "DD-r²SCAN": -58, "r²SCAN": -55}}}}, {"charge": -1, "net_spin_μB": 1, "structure_in_HSE06": {"point_group_within_0.04_Å": "1", "in_words": "One F lies between the sites, with 3 Sc at 2.10 to 2.19 Å, 1 F at 2.38 Å and 1 O at 2.41 Å. One F has 3 Sc at 2.04 to 2.19 Å and 1 F at 2.38 Å, and lies 0.54 Å from a site of O, which in the perfect crystal has 4 neighbours at a mean 2.12 Å. A site of O, which in the perfect crystal has 4 neighbours at a mean 2.12 Å, is empty, with 1 Sc at 1.88 Å and 3 Sc at 2.06 to 2.17 Å from its middle. The host's other largest moves are Sc by 0.35 Å. The largest moments, in μB, are 0.26 on Sc and 0.14 on Sc.", "nearest_atoms_Å": ["F -0.54 -0.21 -0.23", "F 1.54 -1.39 -0.15", "Sc 0.27 0.75 1.46", "Sc 2.73 -1.94 1.41", "Sc -2.22 0.84 -1.10", "Sc -2.24 2.96 1.38", "Sc 0.03 -1.88 -1.54", "Sc 0.16 3.03 -0.79", "Sc 2.64 0.22 -1.16", "O -1.46 -0.64 -2.41"]}, "Bader_charges_and_volumes_in_HSE06": "F -0.85 e and 11.1 Å³; F -0.83 e and 11.5 Å³", "elastic_dipole_eV": {"HSE06": [7.6, 8.5, 10.3, 2.3, 0.6, -0.2], "DD-r²SCAN": [7.4, 8.5, 10.2, 2.3, 0.7, -0.1], "r²SCAN": [7.2, 8.0, 10.2, 2.3, 0.8, 0.1]}, "relaxation_volume_Å3": {"HSE06": 7.7, "DD-r²SCAN": 7.3, "r²SCAN": 7.5}, "relaxation_volume_with_the_Fermi_level_at_the_conduction_band_Å3": {"HSE06": 6.4, "DD-r²SCAN": 6.0, "r²SCAN": 6.1}, "slopes_of_the_formation_energy": {"meV_per_%_of_biaxial_strain": {"(0 0 1)": {"HSE06": -70, "DD-r²SCAN": -67, "r²SCAN": -61}, "(0 1 0)": {"HSE06": -105, "DD-r²SCAN": -101, "r²SCAN": -102}, "(1 0 0)": {"HSE06": -122, "DD-r²SCAN": -121, "r²SCAN": -117}}, "meV_per_%_of_strain_under_uniaxial_stress": {"[1 1 0]": {"HSE06": -25, "DD-r²SCAN": -25, "r²SCAN": -24}, "[1 -1 0]": {"HSE06": -29, "DD-r²SCAN": -27, "r²SCAN": -22}, "[1 0 -1]": {"HSE06": -32, "DD-r²SCAN": -30, "r²SCAN": -29}, "[1 0 1]": {"HSE06": -48, "DD-r²SCAN": -48, "r²SCAN": -49}, "[0 1 -1]": {"HSE06": -18, "DD-r²SCAN": -18, "r²SCAN": -17}, "[0 1 1]": {"HSE06": -75, "DD-r²SCAN": -75, "r²SCAN": -73}}}}], "levels": [{"transition": "(+2/0)", "above_the_valence_band_eV": {"HSE06": 5.02, "DD-r²SCAN": 5.59, "r²SCAN": 4.23}, "growth_of_its_distance_from_the_valence_band_meV_per_GPa": {"HSE06": 6, "DD-r²SCAN": 7, "r²SCAN": 6}, "growth_of_its_distance_from_the_conduction_band_meV_per_GPa": {"HSE06": 2, "DD-r²SCAN": 2, "r²SCAN": 2}}, {"transition": "(0/-1)", "notes": ["In r²SCAN it lies outside the gap."], "above_the_valence_band_eV": {"HSE06": 5.4, "DD-r²SCAN": 6.0, "r²SCAN": 4.49}, "growth_of_its_distance_from_the_valence_band_meV_per_GPa": {"HSE06": 15, "DD-r²SCAN": 15, "r²SCAN": 15}, "growth_of_its_distance_from_the_conduction_band_meV_per_GPa": {"HSE06": -7, "DD-r²SCAN": -7, "r²SCAN": -6}}], "agreement_of_the_methods": "Each of the defect's volumes and slopes has 3 methods. Of the 32 that aren't close to zero, they agree on every sign, and their range is a median 7% of the largest size. They agree on the order of the charges' volumes.", "series_in_HSE06": {"hydrostatic_pressure": {"volume_change_%": [-1.5, 0.0, 1.5], "pressure_GPa": [2.83, 0.0, -2.64], "band_gap_eV": [5.734, 5.712, 5.69], "charge_+2": {"change_in_formation_energy_meV": [54, 0, -56], "the_same_at_the_conduction_band_meV": [98, 0, -101], "mean_distance_from_F_to_its_4_nearest_Sc_Å": [2.229, 2.242, 2.255]}, "charge_0": {"change_in_formation_energy_meV": [90, 0, -92], "mean_distance_from_F_to_its_3_nearest_Sc_Å": [2.127, 2.136, 2.147]}, "charge_-1": {"change_in_formation_energy_meV": [131, 0, -133], "mean_distance_from_F_to_its_3_nearest_Sc_Å": [2.123, 2.133, 2.144]}, "(+2/0)_above_the_valence_band_eV": [5.037, 5.019, 5.002], "(0/-1)_above_the_valence_band_eV": [5.445, 5.404, 5.363]}, "biaxial_strain_on_(0 0 1)_unless_another_is_named": {"strain_%": [-2.0, -1.0, 0.0, 1.0, 2.0], "stress_GPa": [-6.55, -3.17, 0.0, 2.97, 5.76], "volume_change_per_unit_strain": 1.13, "band_gap_eV": [5.673, 5.697, 5.712, 5.649, 5.582], "rise_of_the_valence_top_beyond_its_mean_slope_meV": [67, 31, 0, 46, 92], "charge_+2": {"plane": ["(0 0 1)", "(0 0 1)", null, "(0 1 0)", "(0 1 0)"], "change_in_formation_energy_meV": [185, 91, 0, 36, 65], "the_same_at_the_conduction_band_meV": [107, 60, 0, -90, -196], "mean_distance_from_F_to_its_4_nearest_Sc_Å": [2.227, 2.234, 2.242, 2.254, 2.266]}, "charge_0": {"plane": ["(0 0 1)", "(0 0 1)", null, "(0 1 0)", "(0 1 0)"], "change_in_formation_energy_meV": [53, 27, 0, -90, -178], "mean_distance_from_F_to_its_3_nearest_Sc_Å": [2.125, 2.131, 2.136, 2.146, 2.155]}, "charge_-1": {"plane": ["(0 0 1)", "(0 0 1)", null, "(1 0 0)", "(1 0 0)"], "change_in_formation_energy_meV": [75, 40, 0, -165, -324], "mean_distance_from_F_to_its_3_nearest_Sc_Å": [2.122, 2.127, 2.133, 2.142, 2.151]}, "(+2/0)_above_the_valence_band_eV": [4.953, 4.987, 5.019, 4.956, 4.898], "(0/-1)_above_the_valence_band_eV": [5.426, 5.417, 5.404, 5.329, 5.259]}, "uniaxial_stress_along_[1 1 0]_unless_another_is_named": {"strain_%": [-1.0, 0.0, 1.0], "stress_GPa": [-2.39, 0.0, 2.29], "volume_change_per_unit_strain": 0.43, "band_gap_eV": [5.704, 5.712, 5.688], "rise_of_the_valence_top_beyond_its_mean_slope_meV": [15, 0, 18], "charge_+2": {"direction": ["[1 1 0]", null, "[1 0 -1]"], "change_in_formation_energy_meV": [32, 0, 5], "the_same_at_the_conduction_band_meV": [15, 0, -44], "mean_distance_from_F_to_its_4_nearest_Sc_Å": [2.239, 2.242, 2.248]}, "charge_0": {"direction": ["[1 1 0]", null, "[0 1 1]"], "change_in_formation_energy_meV": [8, 0, -58], "mean_distance_from_F_to_its_3_nearest_Sc_Å": [2.136, 2.136, 2.14]}, "charge_-1": {"direction": ["[0 1 -1]", null, "[0 1 1]"], "change_in_formation_energy_meV": [1, 0, -92], "mean_distance_from_F_to_its_3_nearest_Sc_Å": [2.132, 2.133, 2.139]}, "(+2/0)_above_the_valence_band_eV": [5.008, 5.019, 4.988], "(0/-1)_above_the_valence_band_eV": [5.397, 5.404, 5.37]}}, "run_times": ["HSE06 relaxation and search for lower states of the perfect supercell, in the DFT code (160 atoms): 33 s on one H200.", "HSE06 relaxation and search for lower states, in the DFT code, 3 runs (160 atoms): 34 to 48 s each on one H100.", "HSE06 relaxations and searches for lower states under strain of the perfect supercell, in the DFT code, 8 runs (160 atoms): 60 to 115 s each on one H200.", "HSE06 relaxations and searches for lower states under strain, in the DFT code, 3 runs (160 atoms): 221 to 327 s each on one H100.", "DD-r²SCAN relaxation and search for lower states of the perfect supercell, in the DFT code (160 atoms): 51 s on one H200.", "DD-r²SCAN relaxation and search for lower states, in the DFT code, 3 runs (160 atoms): 50 to 89 s each on one H100.", "r²SCAN relaxation and search for lower states of the perfect supercell, in the DFT code (160 atoms): 311 s on 8 vCPUs (AMD EPYC).", "r²SCAN relaxation and search for lower states, in the DFT code, 3 runs (160 atoms): 346 to 1,977 s each on 8 vCPUs (AMD EPYC 9755, Intel Xeon)."]}